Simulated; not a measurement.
{"formula": "K2LiTiP2", "space_group": "Ibam", "property": "effective masses", "method": {"name": "r²SCAN without spin–orbit coupling or phonons, as the bare bands' conductivity masses, averaged over each edge's carriers at 300 K", "program": "The DFT code and BoltzTraP2 26.3.1", "known_error": "We have no test on magnets or on bands as narrow as its holes', whose masses depend strongly on the functional, and whose real carriers often hop as small polarons."}, "notes": ["A carrier's mass is the harmonic mean over directions.", "The distance to the next band is the least at one k-point, among the states within 0.1 eV of the edge.", "The masses are averaged over magnetic domains.", "The moments are held in their order, which a real crystal may have lost at 300 K. Another order, even of nearly the same energy, can halve or double a heavy mass.", "Values are capped at 50 mₑ. A heavier mass is only rough, and the interpolation's noise can make it far too light.", "The remaining notes are on the crystal's structure and ground state.", "r²SCAN can choose the wrong magnetic order, or give one to a crystal that really has none."], "caution": "Some of these results are doubtful; see the notes after them.", "values": {"electron_mass_mₑ": 1.5, "electron_masses_by_direction_mₑ": {"along c": 0.5, "along b": 46, "along a": "over 50"}, "electron_density_of_states_mass_mₑ": 3.9, "effective_density_of_conduction_states_at_300_K_per_cm3": 1.9e+20, "distance_to_the_next_conduction_band_of_its_spin_eV": 0.27, "hole_mass_mₑ": 8.1, "hole_masses_by_direction_mₑ": {"along c": 3.4, "along b": 17, "along a": "over 50"}, "hole_density_of_states_mass_mₑ": 11, "effective_density_of_valence_states_at_300_K_per_cm3": 9.5e+20, "distance_to_the_next_valence_band_of_its_spin_eV": 0.0}, "structure": {"cell": {"a": 6.291, "b": 14.675, "c": 6.199}, "sites": [["K", "8j", 0.2173, 0.1772, 0], ["Li", "4a", 0, 0, 0.25], ["Ti", "4b", 0.5, 0, 0.25], ["P", "8j", 0.2248, 0.4117, 0]], "relaxed_in": "r²SCAN", "starting_structure": "a guess, made by putting other elements into another crystal's structure, and relaxing or resizing it with learned potentials"}, "ground_state": {"method": "r²SCAN", "program": "dft", "energy_above_hull_meV_per_atom": 0, "magnetic_order": "antiferromagnetic", "kind_of_order_is_decided_in_this_method": false}, "notes_on_the_results": {"notes": ["Electrons: 0.50 mₑ along c, 45.8 along b and 130 along a, with a harmonic mean of 1.48. Their density-of-states mass, with all bands and valleys, is 3.90 mₑ. At the edge's own wavevector, the next band of its spin lies 0.37 eV higher. Among the states within 0.1 eV of the edge, that vertical distance falls to about 0.27 eV.", "Holes: 3.38 mₑ along c, 17.4 along b and 57 along a, with a harmonic mean of 8.10. Their density-of-states mass, with all bands and valleys, is 11.3 mₑ. At the edge's own wavevector, the next band of its spin lies 0.07 eV lower. Among the states within 0.1 eV of the edge, that vertical distance falls to zero.", "The gap of these bands, 0.69 eV, is well under HSE06's, 1.56, but HSE06 can overstate the gaps of such compounds, so either may be the nearer.", "The magnetic cell is twice as large as the crystal's primitive cell. That folds the bands, so the next band can be the same one, brought from another wavevector.", "The remaining notes are on the crystal's structure and ground state.", "The magnetic order is undecided, since the lowest states are too close to rank with confidence.", "Without a U, the gap in r²SCAN of a compound with moments on an open d shell can be several times too narrow."]}, "run_times": {"this_property": ["r²SCAN single point with band energies, 6 runs (24 atoms, 108 k-points, spin-polarised): from 32 s (bands at 253 k-points) to 2.8 min (bands at 320 k-points) on 16 vCPUs, summing to 8.4 min.", "BoltzTraP2, band interpolation and Boltzmann transport (24 atoms, 10 bands, 472 irreducible k-points): 4 s on 4 vCPUs (Intel Xeon).", "Together these used 2.2 vCPU-hours."]}}